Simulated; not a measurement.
{"property": "local vibrational modes of a defect", "host": "α-Al₂O₃", "formula": "Al2O3", "defect": "an interstitial N", "symbol": "N_i", "charge": "-1", "space_group_of_the_host": "R-3c", "series": ["Local modes of an interstitial atom in α-Al₂O₃", "Local modes of N_i in α-Al₂O₃, by charge", "Local modes of N_i(-1) across hosts"], "method": "Every value is calculated by DFT, and not measured, in the plane-wave PAW program VASP 6.6.1, and is in the meta-GGA r²SCAN unless it's under another method's name. The cell has 80 sites, on the lattice of r²SCAN in our DFT code, with one mean-value k-point, a cutoff of 500 eV and the PAW files Al, N_GW_new and O_GW_new. Its charge has a uniform background, and its forces no correction for that. Each run began with a rough one in PBEsol, from neutral atoms, whose mismatch in charge can set off a BRMIX warning there. The form and spin that it starts from were the lowest at this charge in HSE06, in a search of many sites, shapes and spins in our DFT code, in which this charge is stable for some Fermi levels. That leaves out states whose carrier spreads into the host's bands. Such a search misses a lower form in about 4% of cases. r²SCAN relaxed that start, and moved the light atom (N#1) by ±0.02 Å along three axes. The other force constants began as the perfect supercell's in r²SCAN, with guessed springs for new bonds. Those that a local mode needs were then calculated, by further moves along it, until at least 95% of it lay along calculated moves. That analysis is by our own code. To compare methods, the screened hybrid HSE06 and the GGAs PBEsol and RPBE were each set to relax the defect in that cell, and to move it there along the highest of those modes, up to three (only the highest of a degenerate set), allowing for a small change in their shape. All keep that one lattice. Each method's own would change its values. There is no dispersion term, spin–orbit coupling, temperature or zero-point expansion of the lattice.", "lab_check": "For modes of heavier atoms, r²SCAN passed a check against 45 measured lines in semiconductors, with none in an oxide. It found no mode for one. Its harmonic values of the rest were 2.0% off on average and 9% at worst, and its changes between defects in one host were 8% off, with the right sign in 269 of the 270 that were over 3%. HSE06 was about 2% off, and PBEsol and RPBE 3 to 4% too low. Over both H and heavier atoms, 45 isotope shifts were 4.6% off. Most of the measured lines were read in abstracts, reviews and tables, and no mode in a gap of the host's bands was among them.", "known_error": "In 95 defects in oxides, nitrides and other crystals with wide gaps, a cell of about twice this size changed local modes by 0.5% on average and 2.6% at most, but for one that relaxed otherwise. A 2×2×2 k-mesh changed those of about 120 defects by 0.2% on average and 3% at most. Harder PAW files at 950 eV changed 115 defects' modes by 0.5% on average and 7% at most. Moving every atom changed three defects' by at most 0.2%. A mode near a band's edge can count as local in one cell and not in another, and one can be missed if it's weakly localised, above all in a gap, or if it lies mostly on a displaced neighbour. Under 1,000 cm⁻¹ HSE06's values, which come from its forces, are now and then rough. ", "definitions": "A local mode here lies outside the perfect crystal's phonon bands (over 1% above their top, or in a gap and 2.5% clear of them), and has at least 30% of its kinetic energy on the light atoms and their neighbours. The defect's other atoms may have modes of their own, which are given apart, and only where they were calculated and lie over 2% above the bands. The point group is that of the atoms within about 3 Å of the defect, to 0.05 Å. Modes that it makes degenerate are given as one, at their mean, since the cell's shape and its k-points can split them, and can lower the point group too. Wavenumbers are harmonic unless they're called anharmonic, and are for each element's commonest isotope. Whether a mode shows in infrared absorption or Raman scattering isn't calculated. A light atom's force constants and own wavenumbers are with every other atom held, along its three principal axes, and aren't lines of a spectrum. Its quartiles are those of the wavenumbers among which its kinetic energy along that axis is shared once all atoms move. Inside the host's bands these are rough, since they rest mostly on the perfect crystal's force constants, and are no sharp lines. A small v is a vacancy.", "structure_in_r²SCAN": {"shape": "One N lies 0.54 Å from a 4-fold site of O, with 1 O at 1.49 Å and 3 Al at 1.84 to 1.90 Å. Of the host's other atoms, these have drawn apart: Al–O from 1.97 to 2.65 Å.", "point_group": "C1", "atoms_Å": {"N#1": "0.000 0.000 0.000", "O#2": "0.104 -0.992 -1.112", "Al#3": "-0.791 1.133 -1.211", "Al#4": "1.608 -0.289 0.955", "Al#5": "-0.740 -1.696 0.416", "O#6": "1.025 -1.895 -2.773"}, "largest_force_left_eV/Å": 0.004}, "electrons_in_r²SCAN": {"net_spin_μB": 0, "least_gap_within_one_spin_at_the_k_point_eV": 5.74, "energies_of_other_net_spins_above_it_unrelaxed_eV": {"2 μB": 5.24}}, "top_of_the_host's_phonon_bands_in_r²SCAN": "877 cm⁻¹, from the force constants of a perfect cell of 190 sites. Those lack the long-range field of the longest longitudinal optical waves, which may lie higher, or in a gap. Without that field a gap among the optical bands can also close, and a mode in it then isn't listed.", "local_modes": [{"r²SCAN_wavenumber_cm⁻¹": 1033, "degeneracy": 1, "lies": "18% above the host's phonon bands", "motion": "It mainly stretches O#2–N#1.", "shares_of_its_kinetic_energy": {"O#2": 0.51, "N#1": 0.37, "O#6": 0.08}, "moves_for_a_longest_of_1": {"N#1": "0.06 0.65 0.65", "O#2": "0.26 -0.56 -0.79", "Al#5": "-0.05 -0.07 0.06", "O#6": "-0.15 0.23 0.29"}, "changes_of_bonds_with_those_moves": {"N#1–O#2": 1.88, "N#1–Al#4": -0.3, "N#1–Al#5": 0.55}, "direction_of_N#1's_move": "45° from the c axis", "isotopes_in_r²SCAN": [{"change": "¹⁵N in place of ¹⁴N at N#1", "wavenumber_cm⁻¹": 1020, "shift_cm⁻¹": -12.6}, {"change": "¹⁸O in place of ¹⁶O at O#2", "wavenumber_cm⁻¹": 1004, "shift_cm⁻¹": -29.2}], "by_method_cm⁻¹": {"r²SCAN": 1033, "HSE06": 1080, "PBEsol": 1003, "RPBE": 998}, "methods'_range_as_%_of_their_mean": 8.0}, {"r²SCAN_wavenumber_cm⁻¹": 901, "degeneracy": 1, "lies": "3% above the host's phonon bands, but so near them that the longest longitudinal optical waves, which the cell lacks, may reach it", "shares_of_its_kinetic_energy": {"N#1": 0.58, "Al#3": 0.11, "Al#4": 0.04}, "moves_for_a_longest_of_1": {"N#1": "0.49 -0.57 0.66", "O#2": "-0.08 -0.08 0.06", "Al#3": "-0.12 0.19 -0.21", "Al#4": "-0.15 0.07 -0.09", "Al#5": "0.01 0.08 -0.07", "O#6": "0.05 -0.10 -0.05"}, "changes_of_bonds_with_those_moves": {"N#1–Al#3": 1.31, "N#1–Al#4": -1.02, "N#1–Al#5": -0.55}, "direction_of_N#1's_move": "49° from the c axis", "isotopes_in_r²SCAN": [{"change": "¹⁵N in place of ¹⁴N at N#1", "no_value": "It then mixes with other modes, or no longer counts as local."}], "by_method_cm⁻¹": {"r²SCAN": 901, "HSE06": 898, "PBEsol": 886, "RPBE": 895}, "methods'_range_as_%_of_their_mean": 1.7}], "light_atoms_in_r²SCAN": [{"atom": "N#1", "neighbours_Å": {"O#2": 1.494, "Al#3": 1.837, "Al#4": 1.892, "Al#5": 1.897}, "principal_axes": [{"axis": "-0.52 0.50 -0.70", "force_constant_eV/Å²": 31.9, "own_wavenumber_cm⁻¹": 788, "quartiles_cm⁻¹": [690, 900, 900]}, {"axis": "0.04 -0.80 -0.60", "force_constant_eV/Å²": 29.2, "own_wavenumber_cm⁻¹": 753, "quartiles_cm⁻¹": [340, 810, 1030]}, {"axis": "0.85 0.34 -0.40", "force_constant_eV/Å²": 16.4, "own_wavenumber_cm⁻¹": 565, "quartiles_cm⁻¹": [370, 560, 700]}]}], "bonds_by_method_Å": {"N#1–O#2": {"r²SCAN": 1.494, "HSE06": 1.469, "PBEsol": 1.494, "RPBE": 1.506}}, "host_crystal": {"primitive_cell_Å": ["-4.7596 0.0000 0.0000", "2.3798 -4.1219 0.0000", "-2.3798 1.3740 4.3321"], "supercell_matrices": {"80 sites": [[-2, -2, 0], [-2, 0, 0], [0, 0, -2]]}}, "run_times": ["r²SCAN relaxation, force constants and local modes, in VASP, in the small cell (81 atoms): 1,376 s on 16 vCPUs (AMD EPYC).", "HSE06 relaxation and displacements, in VASP, in the small cell (81 atoms): 1,210 s on 16 vCPUs (AMD EPYC).", "PBEsol relaxation and displacements, in VASP, in the small cell (81 atoms): 328 s on 16 vCPUs (Intel Xeon).", "RPBE relaxation and displacements, in VASP, in the small cell (81 atoms): 351 s on 16 vCPUs (AMD EPYC).", "r²SCAN single point at another spin, in VASP, in the small cell (81 atoms): 76 s on 16 vCPUs (AMD EPYC)."]}